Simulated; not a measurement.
{"material": "amorphous Si₆₆Ta₃₄ oxide", "family": "silicate, aluminate and oxynitride glasses", "design": {"Al": 0, "Mg": 0, "Sr": 0, "La": 0, "Y": 0, "Sc": 0, "Ta": 34, "Ti": 0, "nitrogen": 0}, "nominal_atomic_percent": {"Si": 20.82, "Ta": 10.73, "O": 68.45}, "method": "One small cell of this glass, which a learned potential quenched from the melt. r²SCAN in the DFT code relaxed the atoms without spin, in a cell whose volume the potential had set, and HSE06 was run on the result. A gap lies between a cell's highest filled and lowest empty levels at Γ, so tail and defect states count. The formation energy is from the elements' crystals and O₂ and N₂ molecules, with no correction. The quench is many orders of magnitude faster than any real melt's, and the glass has no hydrogen or pores, so a deposited film may be denser or lighter. This composition may crystallise or unmix when it is really melted.", "check_against_measurements": "None of these values has been checked against measurements.", "atoms_in_the_cell": {"O": 54, "Si": 17, "Ta": 8}, "shows_crystalline_order": false, "formation_energy_ev_per_atom": -2.921, "r2scan_gap_ev": 4.443, "hse06_gap_ev": 5.596, "relaxation": {"converged": true, "steps": 6, "energy_change_ev": -0.196, "largest_force_left_ev_per_angstrom": 0.042}, "structure_from_the_learned_potential": {"cubic_cell_side_angstrom": 10.744, "positions_angstrom": {"O": [[3.688, 3.598, 5.218], [4.864, 4.468, 3.006], [8.309, 5.642, 5.652], [1.839, 2.38, 0.408], [7.084, 0.019, 4.84], [6.972, 2.601, 0.722], [6.439, 9.231, 0.858], [0.102, 1.165, 7.045], [6.52, 2.843, 6.152], [3.208, 6.627, 2.247], [10.646, 0.279, 0.505], [1.161, 5.235, 4.102], [6.171, 9.45, 7.639], [7.935, 9.611, 9.502], [3.698, 8.44, 7.548], [5.778, 5.125, 5.097], [0.339, 9.966, 8.802], [0.68, 8.594, 0.3], [4.175, 6.699, 9.44], [4.672, 2.383, 10.141], [9.738, 10.187, 4.158], [8.992, 9.987, 7.178], [0.185, 6.644, 1.827], [4.037, 0.251, 8.315], [5.761, 4.821, 10.432], [0.601, 4.571, 8.74], [1.664, 7.109, 8.78], [6.782, 7.215, 9.988], [7.353, 0.993, 7.9], [10.122, 2.424, 9.588], [10.374, 6.475, 7.281], [8.964, 3.095, 7.254], [1.988, 2.244, 8.451], [2.346, 10.579, 10.381], [0.585, 9.52, 6.16], [8.016, 7.692, 6.867], [3.147, 6.54, 4.71], [1.182, 8.558, 3.728], [3.066, 5.771, 7.163], [5.613, 7.512, 5.057], [10.19, 6.502, 9.977], [4.573, 10.287, 5.797], [9.934, 7.63, 4.97], [6.853, 3.233, 8.837], [5.012, 1.481, 4.087], [7.213, 3.142, 3.319], [5.834, 7.248, 2.419], [7.722, 8.971, 3.107], [8.828, 8.061, 0.707], [8.062, 0.795, 2.516], [5.216, 9.757, 3.219], [1.006, 3.789, 6.304], [9.43, 2.817, 1.719], [6.016, 5.857, 7.906]], "Si": [[10.555, 10.363, 7.322], [10.311, 7.447, 0.537], [5.456, 10.721, 4.52], [7.602, 10.161, 8.008], [6.079, 3.235, 10.247], [7.508, 8.516, 10.605], [7.437, 2.555, 7.485], [0.828, 10.009, 10.33], [10.731, 9.026, 4.744], [7.873, 2.356, 2.066], [4.598, 9.797, 7.348], [5.693, 6.141, 9.497], [8.197, 10.407, 3.68], [6.266, 8.809, 2.407], [0.356, 6.147, 8.696], [3.174, 7.039, 8.205], [9.259, 6.852, 6.204]], "Ta": [[6.624, 6.466, 6.23], [4.751, 6.239, 3.585], [0.018, 2.145, 0.511], [2.411, 4.826, 5.62], [0.077, 2.94, 7.765], [5.645, 3.242, 4.455], [3.127, 1.41, 9.575], [1.592, 6.78, 3.12]]}}, "structure_relaxed_by_dft": {"cubic_cell_side_angstrom": 10.744, "positions_angstrom": {"O": [[3.712, 3.63, 5.256], [4.875, 4.49, 3.044], [8.288, 5.641, 5.652], [1.854, 2.299, 0.346], [7.087, 0.024, 4.827], [6.971, 2.623, 0.728], [6.446, 9.245, 0.863], [0.069, 1.13, 7.096], [6.554, 2.887, 6.153], [3.208, 6.671, 2.285], [10.667, 0.229, 0.497], [1.189, 5.223, 4.114], [6.151, 9.442, 7.62], [7.908, 9.629, 9.49], [3.695, 8.436, 7.542], [5.82, 5.182, 5.098], [0.244, 9.874, 8.805], [0.716, 8.557, 0.311], [4.161, 6.726, 9.48], [4.679, 2.391, 10.125], [9.742, 10.194, 4.155], [8.94, 9.992, 7.144], [0.172, 6.625, 1.808], [4.047, 0.259, 8.294], [5.745, 4.833, 10.447], [0.577, 4.561, 8.738], [1.667, 7.118, 8.797], [6.778, 7.225, 9.996], [7.307, 1.008, 7.885], [10.181, 2.357, 9.57], [10.443, 6.461, 7.231], [8.98, 3.103, 7.294], [2.029, 2.265, 8.419], [2.33, 10.546, 10.276], [0.552, 9.487, 6.174], [8.051, 7.636, 6.945], [3.151, 6.502, 4.718], [1.175, 8.527, 3.768], [3.065, 5.768, 7.192], [5.634, 7.57, 5.086], [10.173, 6.523, 9.94], [4.558, 10.286, 5.776], [9.872, 7.634, 4.957], [6.87, 3.266, 8.844], [5.039, 1.518, 4.125], [7.215, 3.121, 3.321], [5.828, 7.267, 2.444], [7.725, 8.979, 3.103], [8.841, 8.088, 0.686], [8.069, 0.801, 2.502], [5.228, 9.797, 3.203], [0.988, 3.744, 6.261], [9.447, 2.817, 1.697], [5.98, 5.886, 7.921]], "Si": [[10.51, 10.32, 7.326], [10.313, 7.432, 0.522], [5.461, 10.744, 4.519], [7.567, 10.169, 7.997], [6.074, 3.247, 10.249], [7.504, 8.532, 10.602], [7.437, 2.573, 7.495], [0.829, 9.959, 10.303], [10.705, 9.009, 4.746], [7.902, 2.37, 2.052], [4.58, 9.802, 7.329], [5.679, 6.154, 9.511], [8.203, 10.413, 3.672], [6.267, 8.823, 2.412], [0.368, 6.142, 8.683], [3.177, 7.044, 8.227], [9.262, 6.819, 6.208]], "Ta": [[6.624, 6.524, 6.268], [4.764, 6.275, 3.657], [0.034, 2.081, 0.492], [2.426, 4.828, 5.649], [0.1, 2.933, 7.725], [5.674, 3.283, 4.45], [3.119, 1.416, 9.563], [1.58, 6.759, 3.12]]}}, "run_times": ["a learned potential's quench at 7 K/ps in LAMMPS, 4 melts to a run, 4 runs (396 to 403 atoms): 4,685 to 5,192 s each on 4 vCPUs (AMD EPYC).", "a learned potential's quench of 6 small cells in LAMMPS (79 atoms): 220 s on 4 vCPUs (AMD EPYC).", "r²SCAN relaxation, 6 runs (76 to 83 atoms): 37 to 61 s each on 16 vCPUs (AMD EPYC, Intel Xeon).", "r²SCAN single point, 6 runs (76 to 83 atoms): 6 to 22 s each on 16 vCPUs (AMD EPYC, Intel Xeon).", "HSE06 single point, 6 runs (76 to 83 atoms): 14 to 31 s each on 16 vCPUs (AMD EPYC, Intel Xeon)."]}